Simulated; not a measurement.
{"material": "amorphous Ge₁₇Ga₁₄As₉Se₃₁.₂Te₂₈.₈", "family": "chalcogenide glasses", "design": {"Ge": 17, "As": 9, "Sb": 0, "Si": 0, "Ga": 14, "chalcogens": {"Se": 52, "Te": 48}}, "nominal_atomic_percent": {"Ge": 17, "Ga": 14, "As": 9, "Se": 31.2, "Te": 28.8}, "method": "One small cell of this glass, which a learned potential quenched from the melt. r²SCAN-D3 in the DFT code relaxed the atoms without spin, in a cell whose volume the potential had set, and HSE06 was run on the result. A gap lies between a cell's highest filled and lowest empty levels at Γ. The gap without tail states leaves about four orbitals per hundred atoms out of each band. The formation energy is from the elements' crystals, with no correction. The quench is many orders of magnitude faster than any real melt's, and the glass has no hydrogen or pores, so a deposited film may be denser or lighter. This composition may crystallise or unmix when it is really melted. In tests r²SCAN-D3 lowered the potential's resting cells by 20 to 75 meV/atom, so the potential's structures are approximate.", "check_against_measurements": "None of these values has been checked against measurements.", "atoms_in_the_cell": {"As": 7, "Ga": 11, "Ge": 13, "Se": 24, "Te": 22}, "shows_crystalline_order": false, "formation_energy_ev_per_atom": -0.201, "r2scan_gap_ev": 0.835, "r2scan_gap_without_tail_states_ev": 1.226, "hse06_gap_ev": 1.219, "hse06_gap_without_tail_states_ev": 1.642, "relaxation": {"converged": true, "steps": 17, "energy_change_ev": -1.748, "largest_force_left_ev_per_angstrom": 0.053}, "structure_from_the_learned_potential": {"cubic_cell_side_angstrom": 13.338, "positions_angstrom": {"As": [[2.94, 1.991, 8.945], [11.039, 2.192, 0.737], [10.911, 0.306, 10.839], [12.74, 1.342, 2.37], [13.055, 7.064, 6.757], [7.235, 6.273, 3.082], [1.279, 11.704, 7.854]], "Ga": [[11.392, 3.391, 6.207], [4.121, 9.873, 0.257], [3.016, 2.072, 0.867], [8.449, 11.153, 8.921], [12.724, 9.387, 4.269], [4.492, 8.877, 4.07], [12.96, 8.764, 10.469], [8.308, 9.391, 12.872], [4.812, 3.525, 11.476], [2.033, 6.832, 1.963], [6.869, 2.164, 1.333]], "Ge": [[6.171, 8.577, 7.566], [9.198, 3.322, 4.042], [9.649, 6.787, 2.314], [4.685, 13.198, 3.172], [5.407, 10.484, 10.78], [12.218, 11.26, 7.239], [0.694, 3.4, 2.978], [6.613, 4.943, 8.457], [9.016, 3.179, 9.286], [6.374, 6.146, 0.771], [10.808, 11.321, 11.81], [6.289, 11.678, 6.317], [11.437, 8.082, 0.883]], "Se": [[0.324, 5.2, 1.477], [6.79, 3.944, 12.981], [8.511, 5.45, 9.784], [10.488, 1.542, 4.926], [4.604, 5.086, 9.655], [5.876, 8.317, 9.922], [13.119, 10.879, 11.562], [8.228, 7.047, 12.875], [2.856, 3.929, 12.735], [4.42, 9.829, 6.4], [3.009, 2.911, 3.11], [8.135, 9.834, 6.884], [11.885, 11.548, 4.904], [4.562, 1.326, 10.559], [10.257, 4.275, 2.061], [5.037, 0.62, 0.707], [6.296, 6.423, 6.591], [7.271, 2.767, 7.701], [6.395, 10.789, 13.028], [3.197, 10.816, 11.568], [6.332, 12.158, 9.391], [1.123, 8.778, 5.852], [9.384, 9.693, 10.645], [9.606, 4.966, 5.72]], "Te": [[11.526, 8.795, 8.182], [2.098, 8.172, 9.854], [10.2, 10.519, 0.984], [11.913, 6.92, 11.949], [1.025, 0.285, 9.596], [6.613, 3.015, 3.774], [6.944, 8.845, 3.146], [10.351, 12.925, 8.305], [0.445, 4.123, 5.451], [11.566, 3.17, 8.769], [9.045, 0.648, 1.391], [8.633, 1.476, 11.237], [1.77, 13.141, 5.708], [3.942, 7.236, 0.04], [1.308, 5.909, 8.568], [3.442, 6.502, 4.097], [4.042, 0.936, 6.696], [7.094, 12.136, 3.73], [0.435, 9.035, 1.836], [3.298, 10.798, 2.582], [10.743, 7.697, 4.588], [0.969, 0.462, 0.491]]}}, "structure_relaxed_by_dft": {"cubic_cell_side_angstrom": 13.338, "positions_angstrom": {"As": [[2.963, 2.051, 9.087], [11.035, 2.425, 0.824], [10.956, 0.395, 10.645], [12.656, 1.347, 2.407], [13.077, 6.669, 6.617], [6.38, 6.184, 3.181], [1.52, 11.706, 7.995]], "Ga": [[11.278, 3.201, 6.241], [4.215, 9.95, 0.268], [2.893, 2.116, 0.868], [8.47, 11.051, 8.912], [13.028, 9.17, 4.196], [4.641, 9.223, 3.989], [13.029, 8.622, 10.438], [8.204, 9.382, 13.029], [4.674, 3.58, 11.553], [2.14, 6.829, 1.928], [6.805, 2.191, 1.354]], "Ge": [[6.182, 8.724, 7.512], [9.042, 3.294, 4.173], [9.814, 6.91, 2.353], [4.816, 13.329, 3.287], [5.519, 10.706, 10.746], [12.526, 11.024, 7.365], [0.627, 3.365, 3.145], [6.563, 5.036, 8.602], [8.935, 3.134, 9.225], [6.122, 6.165, 0.743], [10.81, 11.35, 11.733], [6.521, 11.913, 6.134], [11.592, 7.882, 0.834]], "Se": [[0.252, 5.371, 1.903], [6.685, 3.991, 12.984], [8.562, 5.389, 9.819], [10.332, 1.454, 4.868], [4.575, 5.218, 9.784], [5.937, 8.496, 9.857], [13.075, 10.859, 11.296], [7.921, 7.072, 12.81], [2.743, 4.038, 12.805], [4.555, 10.105, 6.34], [2.876, 2.723, 3.193], [8.172, 9.903, 6.776], [12.407, 11.413, 5.014], [4.68, 1.379, 10.638], [9.879, 4.244, 2.052], [4.942, 0.686, 0.811], [6.379, 6.524, 6.695], [7.075, 2.892, 7.696], [6.445, 10.984, 13.042], [3.307, 10.91, 11.526], [6.385, 12.223, 9.191], [1.342, 8.174, 5.655], [9.317, 9.683, 10.705], [9.605, 4.881, 5.799]], "Te": [[11.657, 8.654, 8.088], [2.125, 8.086, 9.776], [10.331, 10.379, 0.903], [11.753, 6.839, 11.836], [1.068, 0.323, 9.71], [6.455, 2.867, 3.859], [7.007, 8.841, 3.089], [10.482, 12.703, 8.232], [0.441, 3.767, 5.718], [11.501, 3.008, 8.874], [9.076, 0.754, 1.358], [8.556, 1.355, 11.092], [1.728, 13.097, 5.786], [3.84, 7.282, 13.19], [1.16, 5.793, 8.647], [3.838, 6.641, 4.007], [3.993, 0.91, 6.908], [7.173, 12.036, 3.489], [0.545, 9.063, 1.648], [3.286, 10.98, 2.547], [10.729, 8.068, 4.457], [0.81, 0.57, 0.401]]}}, "run_times": ["a learned potential's quench at 0.5 K/ps in LAMMPS, 4 melts to a run, 4 runs (399 to 400 atoms): 4,798 to 4,887 s each on 4 vCPUs (AMD EPYC).", "a learned potential's quench of 6 small cells in LAMMPS (80 atoms): 152 s on 4 vCPUs (AMD EPYC).", "r²SCAN-D3 relaxation, 6 runs (77 to 80 atoms): 117 to 941 s each on 16 vCPUs (AMD EPYC, Intel Xeon).", "r²SCAN-D3 single point, 6 runs (77 to 80 atoms): 9 to 11 s each on 16 vCPUs (AMD EPYC).", "HSE06 single point, 6 runs (77 to 80 atoms): 27 to 70 s each on 16 vCPUs (AMD EPYC, Intel Xeon)."]}